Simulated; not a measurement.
{"reaction": "SiH2I2 + SiF2 → SiHF2SiHI2", "what": "Insertion in the gas: SiF2 inserts into the Si–H bond.", "about": "One reaction of two uncharged molecules in the gas. The first is a precursor for atomic layer or chemical vapour deposition, a fragment of one or the product of its earlier exchanges, and the other a co-reactant, etchant, by-product or radical that it may meet. Such reactions run where doses overlap, and are only analogues of those on a surface. The reaction was listed by rule, so the same pair may react faster in another way, and its molecules may never have been made. Each is taken as a monomer, though some, such as BH3 and many of Al's, dimerise. Formulas show which atoms are joined, and no multiple bonds.", "method": {"program": "PySCF 2.15.1, in Gaussian basis sets with density fitting. Elements beyond Kr have scalar-relativistic core potentials, and lighter ones no relativity.", "search": "The learned potential OrbMol-v2 searched each molecule's shapes, conformers and spins. It sought the path from random guesses with the bonds half made, and by drawing the free molecules together, and followed each saddle down on both sides. Isomers of one complex are taken to interconvert freely.", "structures": "The lowest few forms of each molecule and the lowest path's saddles were relaxed in ωB97X-D3(BJ), in def2-TZVP with def2-SVP on C and H. So were that path's intermediates, and the reactants' complex and the deepest one where the potential binds them by over 34 kJ/mol, in one whole spin. That functional also gave the harmonic vibrations (by finite differences), the dipoles, the Mayer bond orders and the Hirshfeld charges, whose free atoms are spherical, spin-restricted Hartree–Fock ones.", "energies": "Single points on those structures in def2-TZVPD, with no counterpoise correction. ωB97M-V is the main method, and each molecule has the spin that is lowest in it. Open shells are unrestricted, and so is a singlet saddle, pair's complex or molecule with a partly filled d shell, where ωB97X-D3(BJ) finds that lower. Those states were tested for stability only in that functional, from which the others start. The d⁰ molecules of Cr, Ru and Os were tested too, unless a doubt says otherwise, but are taken as open shells only where all four functionals prefer that by 8 kJ/mol or more, since exact exchange favours it. Other singlet molecules are restricted and untested. r²SCAN has no exact exchange, and usually puts barriers too low. Spin–orbit coupling is left out, but for the levels of free O, OH and halogen atoms, which are from separate first-order PBE0 runs in our DFT code.", "CCSD(T)": "On restricted Hartree–Fock orbitals with a frozen core, in def2-TZVPP, plus MP2's change on going to def2-QZVPP. It isn't extrapolated to a complete basis. Transition metals' outer s and p shells, and the d shells of Ga to Br and In to I, are correlated in these valence bases with no counterpoise correction, which overbinds their saddles and complexes (by up to 26 kJ/mol, or 39%, in a few tests in MP2).", "thermal_terms": "Ideal gases at 1 bar, of rigid rotors with unscaled harmonic vibrations, each in one conformer. The entropy of modes under about 100 cm⁻¹ is damped by Grimme's formula. All the methods share these terms.", "rates": "Transition-state theory from the free reactants over each saddle, with Eckart's tunnelling. That is in series with their meeting, as hard spheres 5 Å across, and with the products' parting, by detailed balance with such a meeting (or for a single product, with its falling apart at kT/h). They're forward rates, in the limit of high pressure, with any complex in a steady state. An error of 10 kJ/mol changes one eightfold at 300 °C. The shared entropies' error can be tenfold too, and isn't in the spread."}, "known_errors": ["Against measurements on small molecules, ωB97M-V missed three of our five marks. Its reaction enthalpies are off by 7 kJ/mol on average (8%) in 27 cases with no transition metal, which passed, and by 20 (24%) in 14 with one, which missed. Its 16 rates of abstraction are off threefold on average, which passed. Its 12 other rates are off twentyfold, and their changes between like cases by 106%, which missed. The worst are its only two of transition metals: Ti(NMe2)4 with NH3 is ten million times too slow, for no known reason, and Fe(CO)4 with H2, which changes spin, 20,000 times too fast. Its 20 activation energies are off by 7 kJ/mol (42%), which missed. In that order CCSD(T), which lacks that Ti case, is off by 6%, 16%, elevenfold, eightfold and 21%. Four more cases have no calculated rate. Nearly all the rates are of silanes and germanes, and none is of Mo, W, Ru, Rh or Ir, nor of an exchange between centres, a silylation, an addition to an oxo or a transfer of O.", "In 47 random cases with a rate, most of them small, a separate search from other random starts gave one over ten times higher in 1 (2%), by 300,000 times, and over ten times lower in 2.", "DFT refines only the potential's lowest saddle for a stage, unless that fails. "], "molecules": {"SiH2I2": {"spin": "singlet", "reacting_bonds": ["Si–H 1.48 Å, order 0.94"], "charges_e": ["Si +0.24"], "dipole_D": 0.84, "symmetry_number": 2}, "SiF2": {"spin": "singlet", "dipole_D": 1.09, "symmetry_number": 2}, "SiHF2SiHI2": {"spin": "singlet", "reacting_bonds": ["Si–Si 2.32 Å, order 0.90", "Si–H 1.48 Å, order 0.94"], "charges_e": ["Si +0.16", "Si +0.40"], "dipole_D": 0.84, "symmetry_number": 1}}, "the_parted_bond_in_the_product": "Si–H 3.19 Å, order 0.00", "reaction_enthalpy_at_298_K_kJ_mol": {"ωB97M-V": -108.3, "PW6B95-D3(BJ)": -125.4, "PBE0-D3(BJ)": -141.3, "r²SCAN-D4": -144.2, "CCSD(T)": -125.7, "range": "35.9 kJ/mol, 28% of their mean size", "signs": "agree"}, "of_which_zero_point_kJ_mol": 7.4, "reaction_entropy_at_298_K_J_mol_K": -162.3, "ωB97M-V_reaction_free_energy_at_1_bar_kJ_mol": {"100 °C": -46.9, "200 °C": -29.5, "300 °C": -12.2, "400 °C": 5.1}, "paths": [{"whole_spin": "singlet", "tries": 192, "path": "The lowest found. A lower one may exist.", "stages": [{"saddle_between": "the reactants' complex and the product, by descents in DFT", "imaginary_mode_cm-1": "456i", "enthalpy_over_the_free_reactants_at_298_K_kJ_mol": {"ωB97M-V": 115.0, "PW6B95-D3(BJ)": 90.8, "PBE0-D3(BJ)": 77.9, "r²SCAN-D4": 71.1, "CCSD(T)": 104.8, "range": "43.9 kJ/mol, 48% of their mean size", "signs": "agree"}, "of_which_zero_point_kJ_mol": 0.5, "entropy_at_298_K_J_mol_K": -163.2, "parting": ["Si–H 1.70 Å, order 0.48"], "forming": ["Si–Si 2.31 Å, order 0.88", "Si–H 1.79 Å, order 0.45"], "charge_on_the_first_reactants_atoms_e": 0.0, "structure_Å": "I 0.00 0.00 0.00; Si -0.17 0.69 -2.33; H -0.56 0.03 -3.85; H 1.25 0.53 -2.74; I -0.78 2.99 -2.67; F -3.02 0.43 -4.19; Si -2.14 -0.26 -3.06; F -2.22 -1.82 -3.37"}]}], "rates": {"°C": [100, 200, 300, 400], "log10_rate_constant_cm3_per_molecule_and_s": {"ωB97M-V": [-31.1, -27.6, -25.3, -23.6], "PW6B95-D3(BJ)": [-27.7, -24.9, -23.1, -21.8], "PBE0-D3(BJ)": [-25.9, -23.5, -21.9, -20.8], "r²SCAN-D4": [-24.9, -22.7, -21.3, -20.2], "CCSD(T)": [-29.6, -26.5, -24.3, -22.8], "range": [6.2, 4.9, 4.0, 3.4]}, "ωB97M-V_log10_chance_per_collision": [-21.6, -18.1, -15.8, -14.2], "ωB97M-V_limited_at_300_°C_by": "a saddle", "ωB97M-V_tunnelling_factor_at_the_highest_saddle": [1.1, 1.1, 1.1, 1.0]}, "doubts": ["A single product has to lose its energy in collisions, so at a reactor's low pressure the rate can be far lower, or the product may fall apart in another way."], "run_times": ["search over shapes, conformers and spins, with the learned potential OrbMol-v2, 3 runs (3 to 8 atoms): 10 to 35 s each on 4 vCPUs (AMD EPYC).", "ωB97X-D3(BJ) relaxations and vibrations, and single points in four functionals, in PySCF, 2 runs (3 to 5 atoms): 40 to 118 s each on 4 vCPUs (AMD EPYC).", "ωB97X-D3(BJ) relaxations and vibrations, and single points in four functionals, in PySCF (8 atoms): 642 s on 8 vCPUs (AMD EPYC).", "search for a reaction's path, with the learned potential OrbMol-v2, 2 runs (8 atoms): 110 to 305 s each on 16 vCPUs (AMD EPYC, Intel Xeon).", "ωB97X-D3(BJ) saddle search and vibrations, and single points in four functionals, in PySCF (8 atoms): 1,725 s on 8 vCPUs (Intel Xeon).", "CCSD(T) in a triple-zeta basis, and MP2 in that and a quadruple-zeta one, in PySCF, 2 runs (8 atoms): 746 to 1,275 s each on 16 vCPUs (AMD EPYC).", "CCSD(T) in a triple-zeta basis, and MP2 in that and a quadruple-zeta one, in PySCF (5 atoms): 122 s on 8 vCPUs (AMD EPYC).", "CCSD(T) in a triple-zeta basis, and MP2 in that and a quadruple-zeta one, in PySCF (3 atoms): 43 s on 4 vCPUs (AMD EPYC)."]}